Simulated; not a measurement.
{"formula": "K2PtIn2O6", "space_group": "C2/m", "property": "effective masses", "method": {"name": "r²SCAN without spin–orbit coupling or phonons, as the bare bands' conductivity masses, averaged over each edge's carriers at 300 K", "program": "The DFT code and BoltzTraP2 26.3.1"}, "notes": ["A carrier's mass is the harmonic mean over directions.", "The distance to the next band is the least at one k-point, among the states within 0.1 eV of the edge.", "Spin–orbit coupling on its heavy atoms can change the masses markedly.", "Coordinates of k are in the reciprocal axes of the conventional cell.", "The remaining notes are on the crystal's structure and ground state.", "In our tests on compounds of Rh, Ir, Pd, Pt or Au with oxygen or a halogen, the gap in r²SCAN was typically 30 to 50% narrower than HSE06's, which may itself be too wide."], "caution": "Some of these results are doubtful; see the notes after them.", "structure": {"cell": {"a": 5.621, "b": 9.612, "c": 6.424, "beta": 106.52}, "sites": [["K", "4g", 0, 0.1664, 0], ["Pt", "2c", 0, 0, 0.5], ["In", "4h", 0, 0.335, 0.5], ["O", "4i", 0.2536, 0, 0.3273], ["O", "8j", 0.2121, 0.1576, 0.6732]], "relaxed_in": "r²SCAN", "starting_structure": "a guess, made by putting other elements into another crystal's structure, and relaxing or resizing it with learned potentials"}, "values": {"electron_mass_mₑ": 0.45, "electron_masses_by_direction_mₑ": {"at 6° from a": 0.41, "along b": 0.44, "at 6° from the normal to the ab plane": 0.51}, "electron_density_of_states_mass_mₑ": 0.44, "effective_density_of_conduction_states_at_300_K_per_cm3": 7.4e+18, "conduction_bottom_at": "Γ", "distance_to_the_next_conduction_band_eV": 0.54, "hole_mass_mₑ": 3.5, "hole_masses_by_direction_mₑ": {"along b": 2.0, "at 9° from a": 3.8, "at 9° from the normal to the ab plane": 10}, "hole_density_of_states_mass_mₑ": 4.7, "effective_density_of_valence_states_at_300_K_per_cm3": 2.6e+20, "valence_top_at": "zone-boundary point k = (0, 1, 0.5)", "distance_to_the_next_valence_band_eV": 0.05}, "ground_state": {"method": "r²SCAN", "program": "dft", "energy_above_hull_meV_per_atom": 0, "magnetic_order": "none"}, "notes_on_the_results": {"on_the_method": {"known_error": "We have no test on bands as narrow as its holes', whose masses depend strongly on the functional, and whose real carriers often hop as small polarons."}}, "run_times": {"this_property": ["r²SCAN single point with band energies (11 atoms, 63 k-points, bands at 107 k-points): 21 s on 4 vCPUs (Intel Xeon).", "r²SCAN single point with band energies, 4 runs (11 atoms, 63 k-points): from 15 s (bands at 320 k-points) to 37 s (bands at 297 k-points) on 16 vCPUs, summing to 91 s.", "BoltzTraP2, band interpolation and Boltzmann transport (11 atoms, 5 bands, 588 irreducible k-points): 8 s on 4 vCPUs (Intel Xeon).", "Together these used 26 vCPU-minutes."]}}